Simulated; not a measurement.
{"series": "The 180° wall on (010), with the tetragonal pattern reversed and the polar layers in register, which is locally Pbca, moving so that the threefold oxygens pass through the cations' plane, into the next tetrahedron along c, with Ta in place of a cation paired with N in place of O, neutral, at (0, 0, 0) and (0.25, −0.25, 0.25) of the non-polar parent's cell, in a supercell of 168 sites", "what_changes": "the crystal", "about": "These values are gathered from the members' own records, and the series may have further members that aren't given here. A pair of members is compared in the methods that have both. The methods disagree on it if two put it in opposite orders, each by more than any stated margin, and it's otherwise too close to tell if one is within that margin. Signs are counted likewise. A percentage is null where the mean size is within the margin. Agreement between methods doesn't show that they're right.", "quantities": [{"quantity": "the defect's binding energy to the wall, in eV", "methods_and_checks": ["Plane-wave PAW DFT at 0 K in the DFT code. The structures are r²SCAN+rVV10's, and the other methods are single points on those, scaled to their own lattices. No measured binding energy was found. In cells of 1.5 to 2.25 times the area, those of 54 cases in wurtzites changed on average by 7% of their mean size (one more took another form), three in PbTiO₃ by 27% and nine in HfO₂ by 23%."], "members": [{"member": "HfO₂", "r²SCAN+rVV10": 0.084, "r²SCAN": 0.089, "PBEsol": 0.081, "LDA": 0.078, "HSE06": 0.092}, {"member": "Hf₀.₅Zr₀.₅O₂ (ordered, in planes that alternate along c)", "r²SCAN+rVV10": 0.083, "r²SCAN": 0.087, "PBEsol": 0.08, "LDA": 0.079, "HSE06": 0.089}], "agreement": {"margin": 0.02, "all methods": {"on_each_member's_sign": {"agree": 2, "disagree": 0}, "on_each_pair's_order": {"agree": 0, "disagree": 0, "too_close_to_tell": 1}}, "r²SCAN against r²SCAN+rVV10": {"on_each_member's_sign": {"agree": 2, "disagree": 0}, "on_each_pair's_order": {"agree": 0, "disagree": 0, "too_close_to_tell": 1}, "mean_difference": 0.0045, "mean_absolute_difference_as_percent_of_the_mean_size": 5.4, "mean_absolute_difference_in_changes_between_members_as_percent_of_their_mean_size": null}, "PBEsol against r²SCAN+rVV10": {"on_each_member's_sign": {"agree": 2, "disagree": 0}, "on_each_pair's_order": {"agree": 0, "disagree": 0, "too_close_to_tell": 1}, "mean_difference": -0.003, "mean_absolute_difference_as_percent_of_the_mean_size": 3.6, "mean_absolute_difference_in_changes_between_members_as_percent_of_their_mean_size": null}, "LDA against r²SCAN+rVV10": {"on_each_member's_sign": {"agree": 2, "disagree": 0}, "on_each_pair's_order": {"agree": 0, "disagree": 0, "too_close_to_tell": 1}, "mean_difference": -0.005, "mean_absolute_difference_as_percent_of_the_mean_size": 6.0, "mean_absolute_difference_in_changes_between_members_as_percent_of_their_mean_size": null}, "HSE06 against r²SCAN+rVV10": {"on_each_member's_sign": {"agree": 2, "disagree": 0}, "on_each_pair's_order": {"agree": 0, "disagree": 0, "too_close_to_tell": 1}, "mean_difference": 0.007, "mean_absolute_difference_as_percent_of_the_mean_size": 8.4, "mean_absolute_difference_in_changes_between_members_as_percent_of_their_mean_size": null}}}, {"quantity": "the barrier of the step through the defect, as the mean of its two directions, less the clean wall's, in eV", "methods_and_checks": ["Plane-wave PAW DFT at 0 K in the DFT code. The structures are r²SCAN+rVV10's, and the other methods are single points on those, scaled to their own lattices. These barriers are for a periodic cell, and none has been checked against a measurement. In AlN eight defects' effects on one changed by 100% of their mean size, on average, in a cell of twice the area."], "members": [{"member": "HfO₂", "note": "Switching carries one part of the defect along, and a wall that leaves it behind wasn't calculated.", "r²SCAN+rVV10": 0.059, "r²SCAN": 0.061, "PBEsol": 0.063, "LDA": 0.058, "HSE06": 0.07}, {"member": "Hf₀.₅Zr₀.₅O₂ (ordered, in planes that alternate along c)", "note": "Switching carries one part of the defect along, and a wall that leaves it behind wasn't calculated.", "r²SCAN+rVV10": 0.073, "r²SCAN": 0.075, "PBEsol": 0.074, "LDA": 0.07, "HSE06": 0.081}], "agreement": {"margin": 0.02, "all methods": {"on_each_member's_sign": {"agree": 2, "disagree": 0}, "on_each_pair's_order": {"agree": 0, "disagree": 0, "too_close_to_tell": 1}}, "r²SCAN against r²SCAN+rVV10": {"on_each_member's_sign": {"agree": 2, "disagree": 0}, "on_each_pair's_order": {"agree": 0, "disagree": 0, "too_close_to_tell": 1}, "mean_difference": 0.002, "mean_absolute_difference_as_percent_of_the_mean_size": 3.0, "mean_absolute_difference_in_changes_between_members_as_percent_of_their_mean_size": null}, "PBEsol against r²SCAN+rVV10": {"on_each_member's_sign": {"agree": 2, "disagree": 0}, "on_each_pair's_order": {"agree": 0, "disagree": 0, "too_close_to_tell": 1}, "mean_difference": 0.0025, "mean_absolute_difference_as_percent_of_the_mean_size": 3.8, "mean_absolute_difference_in_changes_between_members_as_percent_of_their_mean_size": null}, "LDA against r²SCAN+rVV10": {"on_each_member's_sign": {"agree": 2, "disagree": 0}, "on_each_pair's_order": {"agree": 0, "disagree": 0, "too_close_to_tell": 1}, "mean_difference": -0.002, "mean_absolute_difference_as_percent_of_the_mean_size": 3.0, "mean_absolute_difference_in_changes_between_members_as_percent_of_their_mean_size": null}, "HSE06 against r²SCAN+rVV10": {"on_each_member's_sign": {"agree": 2, "disagree": 0}, "on_each_pair's_order": {"agree": 0, "disagree": 0, "too_close_to_tell": 1}, "mean_difference": 0.0095, "mean_absolute_difference_as_percent_of_the_mean_size": 14.4, "mean_absolute_difference_in_changes_between_members_as_percent_of_their_mean_size": null}}}, {"quantity": "the highest climb to pass the defect, in the harder direction, less the clean wall's barrier, in eV", "methods_and_checks": ["Plane-wave PAW DFT at 0 K in the DFT code. The structures are r²SCAN+rVV10's, and the other methods are single points on those, scaled to their own lattices. These barriers are for a periodic cell, and none has been checked against a measurement. In AlN eight defects' effects on one changed by 100% of their mean size, on average, in a cell of twice the area."], "members": [{"member": "HfO₂", "note": "Switching carries one part of the defect along, and a wall that leaves it behind wasn't calculated.", "r²SCAN+rVV10": 0.111, "r²SCAN": 0.117, "PBEsol": 0.112, "LDA": 0.105, "HSE06": 0.125}, {"member": "Hf₀.₅Zr₀.₅O₂ (ordered, in planes that alternate along c)", "note": "Switching carries one part of the defect along, and a wall that leaves it behind wasn't calculated.", "r²SCAN+rVV10": 0.125, "r²SCAN": 0.13, "PBEsol": 0.125, "LDA": 0.118, "HSE06": 0.137}], "agreement": {"margin": 0.02, "all methods": {"on_each_member's_sign": {"agree": 2, "disagree": 0}, "on_each_pair's_order": {"agree": 0, "disagree": 0, "too_close_to_tell": 1}}, "r²SCAN against r²SCAN+rVV10": {"on_each_member's_sign": {"agree": 2, "disagree": 0}, "on_each_pair's_order": {"agree": 0, "disagree": 0, "too_close_to_tell": 1}, "mean_difference": 0.0055, "mean_absolute_difference_as_percent_of_the_mean_size": 4.7, "mean_absolute_difference_in_changes_between_members_as_percent_of_their_mean_size": null}, "PBEsol against r²SCAN+rVV10": {"on_each_member's_sign": {"agree": 2, "disagree": 0}, "on_each_pair's_order": {"agree": 0, "disagree": 0, "too_close_to_tell": 1}, "mean_difference": 0.0005, "mean_absolute_difference_as_percent_of_the_mean_size": 0.4, "mean_absolute_difference_in_changes_between_members_as_percent_of_their_mean_size": null}, "LDA against r²SCAN+rVV10": {"on_each_member's_sign": {"agree": 2, "disagree": 0}, "on_each_pair's_order": {"agree": 0, "disagree": 0, "too_close_to_tell": 1}, "mean_difference": -0.0065, "mean_absolute_difference_as_percent_of_the_mean_size": 5.5, "mean_absolute_difference_in_changes_between_members_as_percent_of_their_mean_size": null}, "HSE06 against r²SCAN+rVV10": {"on_each_member's_sign": {"agree": 2, "disagree": 0}, "on_each_pair's_order": {"agree": 0, "disagree": 0, "too_close_to_tell": 1}, "mean_difference": 0.013, "mean_absolute_difference_as_percent_of_the_mean_size": 11.0, "mean_absolute_difference_in_changes_between_members_as_percent_of_their_mean_size": null}}}]}